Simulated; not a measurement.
{"series": "Adsorption of the hydrogen halides on AlN(0001), with NH₂ on three in four of the top Al atoms and NH₃ on the rest, beyond DFT", "what_changes": "the halogen", "about": "These values are gathered from the members' own records, and the series may have further members that aren't given here. A pair of members is compared in the methods that have both. The methods disagree on it if two put it in opposite orders, each by more than any stated margin, and it's otherwise too close to tell if one is within that margin. Signs are counted likewise. A percentage is null where the mean size is within the margin. Agreement between methods doesn't show that they're right.", "quantities": [{"quantity": "adsorption energy, in eV", "methods_and_checks": ["Plane-wave PAW DFT, with one adsorbate in a periodic slab's cell. A learned potential proposed the poses, r²SCAN+rVV10 relaxed the best, and the other functionals took its lowest structure, which they relaxed again on metals and left as it was elsewhere, so another form may be lower in them. Each value is for the lowest structure found in which the adsorbate stays whole, counted from the clean slab and the free adsorbate, and is negative for binding. A member that reacted in every start, or in effect in its lowest structure, is missing. Reactions weren't searched for and no barrier was calculated, so a member with no remark on a lower product may be only metastable too. Members can also differ in their cell, as each one's coverage shows, and unlike surfaces in their slab's thickness and in how fully they're ended. The methods beyond DFT are single points on r²SCAN+rVV10's structures. The RPA takes the whole slab and PBEsol's orbitals, and rSE adds renormalised single excitations. A CCSD(T)-corrected value is RPA+rSE's on the slab, or failing that r²SCAN+rVV10's, plus CCSD(T)'s difference from it on a capped cluster."], "members": [{"member": "HF", "note": "1.0 per nm²; hydrogen-bonded; the search also met a lower product of a reaction, at -1.66 eV in r²SCAN+rVV10; in r²SCAN+rVV10 its class is unchecked against measurements; in RPA+rSE its class is unchecked against measurements", "RPA+rSE": -0.38, "RPA": -0.25, "r²SCAN+rVV10": -0.48, "rev-vdW-DF2": -0.4, "RPBE-D3": -0.4, "HSE06-D3": -0.41, "ωB97M-V": -0.34}, {"member": "HCl", "note": "1.0 per nm²; no bond to the surface; the search also met a lower product of a reaction, at -1.20 eV in r²SCAN+rVV10; in r²SCAN+rVV10 its class is unchecked against measurements; in RPA+rSE its class is unchecked against measurements", "RPA+rSE": -0.13, "RPA": -0.08, "r²SCAN+rVV10": -0.16, "rev-vdW-DF2": -0.14, "RPBE-D3": -0.15, "HSE06-D3": -0.16, "ωB97M-V": -0.16}], "agreement": {"margin": 0.05, "all methods": {"on_each_member's_sign": {"agree": 2, "disagree": 0}, "on_each_pair's_order": {"agree": 1, "disagree": 0}}, "RPA against RPA+rSE": {"on_each_member's_sign": {"agree": 2, "disagree": 0}, "on_each_pair's_order": {"agree": 1, "disagree": 0}, "mean_difference": 0.09, "mean_absolute_difference_as_percent_of_the_mean_size": 35.3, "mean_absolute_difference_in_changes_between_members_as_percent_of_their_mean_size": 32.0}, "r²SCAN+rVV10 against RPA+rSE": {"on_each_member's_sign": {"agree": 2, "disagree": 0}, "on_each_pair's_order": {"agree": 1, "disagree": 0}, "mean_difference": -0.065, "mean_absolute_difference_as_percent_of_the_mean_size": 25.5, "mean_absolute_difference_in_changes_between_members_as_percent_of_their_mean_size": 28.0}, "rev-vdW-DF2 against RPA+rSE": {"on_each_member's_sign": {"agree": 2, "disagree": 0}, "on_each_pair's_order": {"agree": 1, "disagree": 0}, "mean_difference": -0.015, "mean_absolute_difference_as_percent_of_the_mean_size": 5.9, "mean_absolute_difference_in_changes_between_members_as_percent_of_their_mean_size": 4.0}, "RPBE-D3 against RPA+rSE": {"on_each_member's_sign": {"agree": 2, "disagree": 0}, "on_each_pair's_order": {"agree": 1, "disagree": 0}, "mean_difference": -0.02, "mean_absolute_difference_as_percent_of_the_mean_size": 7.8, "mean_absolute_difference_in_changes_between_members_as_percent_of_their_mean_size": 0.0}, "HSE06-D3 against RPA+rSE": {"on_each_member's_sign": {"agree": 2, "disagree": 0}, "on_each_pair's_order": {"agree": 1, "disagree": 0}, "mean_difference": -0.03, "mean_absolute_difference_as_percent_of_the_mean_size": 11.8, "mean_absolute_difference_in_changes_between_members_as_percent_of_their_mean_size": 0.0}, "ωB97M-V against RPA+rSE": {"on_each_member's_sign": {"agree": 2, "disagree": 0}, "on_each_pair's_order": {"agree": 1, "disagree": 0}, "mean_difference": 0.005, "mean_absolute_difference_as_percent_of_the_mean_size": 13.7, "mean_absolute_difference_in_changes_between_members_as_percent_of_their_mean_size": 28.0}}}]}